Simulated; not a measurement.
{"material": "P4₃2₁2 ZnP₂(001) on Pcca BiGaO₃(100)", "family": "junctions of semiconductors and insulators", "design": {"substrate": "BiGaO3", "film": "ZnP2", "fit": 1}, "method": "One abrupt interface between two stoichiometric slabs in vacuum, at 0 K, with the film strained to the substrate. Indices are on the axes of each space group's standard setting. Each crystal was relaxed beforehand in r²SCAN+rVV10 in VASP. The learned potential PET-MAD ranked its faces and endings, and with D3 chose the arrangement, and but for magnetic metals and some other magnets set the film's thinning and inner displacements and each slab's far face, which DFT holds as they are. r²SCAN+rVV10 in our DFT code (PAW, 480 eV, dipole correction) relaxed up to 6 Å on each side of the interface, and the same atoms of each slab alone, for up to three pairs of endings. The values are those of the pair with the highest work of separation less the cost of its two cuts, which is the potential's less what the bare slabs gain in DFT. Band edges are those of the unstrained bulk crystals in HSE06, plus any spin–orbit shift from r²SCAN in VASP, lined up by the atoms' potentials in each slab's middle, and followed to the interface along any field there.", "check_against_measurements": {"summary": "The valence offsets were compared with published measurements on 103 pairs, whatever face was measured, and the conduction offsets on 40, many of them derived from measured gaps. They were 0.91 and 0.93 eV off (root mean square). Half of the valence offsets were within 0.38 eV, but 19 missed by over 1 eV, and the worst by 3.9 eV. Sorted afterwards, those with a face that is said to be made neutral by a partly filled plane, or with a warning of a field, did no better than predicting no change, and those with a gap of over 6 eV were about 1.2 eV off. The work and the dipole are unchecked. About a fifth of the library was added after this comparison: most of its magnets, ordered alloys and semimetals, every crystal of over 24 atoms, and those with Pr, Nd or a noble gas.", "properties": {"valence offset": {"bar": "missed, with a mean error in a change of 0.92 eV, against a bar of 0.35 and 1.76 for predicting no change", "least_change_taken_as_resolved": "0.95 eV"}, "conduction offset": {"bar": "missed, with a mean error in a change of 0.70 eV, against a bar of 0.35 and 1.42 for predicting no change", "least_change_taken_as_resolved": "0.95 eV"}}}, "warnings": ["Nothing tests how far the two crystals would react in time, or whether this interface could be grown. Other faces, endings or oxygen contents can give very different values."], "caution": "Some of these results are doubtful; see the notes after them.", "substrate": {"formula": "BiGaO3", "space_group": "Pcca", "lattice_lengths_A": [5.413, 5.143, 9.878], "face": "(100)", "cells_in_the_ending": 1, "outer_planes_before_relaxing": "O, O₂ at 0.5 Å, Bi₂Ga₂ at 1.4 Å, O₂ at 2.2 Å (the cut goes through a plane of O₂, and leaves it partly filled, with O)", "on_the_relaxed_bare_face": "each element's outermost atom lies at a depth of 0.0 Å for Bi, 0.1 Å for O and 1.3 Å for Ga", "hse06_gap_eV": 2.94, "r2scan_rvv10_gap_without_spin_orbit_coupling_eV": 2.34, "spin_orbit_coupling_included": true, "bare_ionisation_energy_eV": 6.12, "bare_electron_affinity_eV": 3.18}, "film": {"formula": "ZnP2", "space_group": "P4_32_12", "lattice_lengths_A": [5.037, 5.037, 18.366], "face": "(001)", "cells_in_the_ending": 1, "outer_planes_before_relaxing": "ZnP, P₂ at 1.4 Å, ZnP at 2.7 Å", "on_the_relaxed_bare_face": "each element's outermost atom lies at a depth of 0.0 Å for P and 0.4 Å for Zn", "note": "The lattice lengths are the unstrained crystal's, and the bare levels the strained film's.", "hse06_gap_eV": 2.12, "r2scan_rvv10_gap_without_spin_orbit_coupling_eV": 1.59, "spin_orbit_coupling_included": true, "bare_ionisation_energy_eV": 5.41, "bare_electron_affinity_eV": 3.29}, "fit": "2 cells of ZnP₂(001) on 1 of BiGaO₃(100), with [100] along [010], in 50.8 Å² and 118 atoms; the film is strained by +2.1% and −1.9% in the plane and +0.0% along its normal", "values": {"valence_offset_eV": 1.71, "conduction_offset_eV": 0.9, "work_of_separation_J_per_m2": 0.98, "shortest_distance_across_A": 2.01, "interface_dipole_eV": 1.01, "alignment": "staggered (type II), with the lower conduction edge in BiGaO₃ and the higher valence edge in ZnP₂"}, "standard_errors": {}, "definitions": {"valence_offset_eV": "The film's valence edge less the substrate's.", "conduction_offset_eV": "The film's conduction edge less the substrate's.", "work_of_separation_J_per_m2": "The energy to part the interface into two relaxed slabs, with the film still strained.", "shortest_distance_across_A": "The shortest distance between an atom of the substrate and one of the film.", "interface_dipole_eV": "How far joining raises the film's levels against the substrate's, from where a common vacuum level puts them."}, "search": ["the learned potential PET-MAD, with D3's dispersion, relaxed 32 placings, and has a work of separation of 1.02 J/m² for this one", "BiGaO₃ ends, before relaxing and in one cell of its face, in O, O₂ at 0.5 Å, Bi₂Ga₂ at 1.4 Å, O₂ at 2.2 Å (the cut goes through a plane of O₂, and leaves it partly filled, with O)", "ZnP₂ ends, before relaxing and in one cell of its face, in ZnP, P₂ at 1.4 Å, ZnP at 2.7 Å", "ZnP₂ is chiral, and the search may have laid it in either hand"], "other_endings": [], "bonding": "shortest distance across 2.01 Å (Zn–O, the film's atom first); contacts within 1.17 times their covalent radii and 0.7 Å of both atoms' shortest: Zn–O 5.9 per nm² at 2.01–2.18 Å, P–Bi 2.0 per nm² at 2.72 Å", "structure": {"cell_A": [[5.143, 0.0, 0.0], [0.0, 9.878, 0.0], [0.0, 0.0, 50.4]], "symbols": "O O O Bi Bi Ga Ga O O O O O O Bi Bi Ga Ga O O O O O O Bi Bi Ga Ga O O O O O O Bi Bi Ga Ga O O O O O O Bi Bi Ga Ga O O O O O O Bi Bi Ga Ga O O O O O O Bi Bi Ga Ga O O O Zn P P P P Zn Zn P P P P Zn Zn P P P P Zn Zn P P P P Zn Zn P P P P Zn Zn P P P P Zn Zn P P P P Zn Zn P P P P Zn", "substrate_atoms": 70, "positions_from_the_learned_potential_A": [[3.12, 6.97, 7.06], [1.65, 9.65, 7.07], [3.68, 4.16, 6.95], [0.26, 1.04, 7.84], [4.79, 5.83, 7.4], [2.75, 3.91, 8.48], [2.67, 8.46, 7.97], [4.21, 9.35, 8.59], [0.97, 4.08, 8.65], [3.4, 2.42, 9.35], [1.95, 7.8, 9.58], [1.08, 0.72, 9.83], [3.69, 5.31, 9.56], [0.04, 8.76, 10.57], [0.04, 3.75, 10.63], [2.57, 6.41, 10.64], [2.6, 1.41, 10.66], [3.91, 0.48, 11.51], [1.08, 5.54, 11.32], [1.84, 2.52, 11.96], [3.32, 7.3, 12.08], [1.19, 9.37, 12.49], [3.96, 4.44, 12.49], [0.0, 1.13, 13.33], [0.0, 6.06, 13.33], [2.57, 3.55, 13.33], [2.57, 8.49, 13.33], [3.96, 9.37, 14.17], [1.19, 4.44, 14.17], [3.29, 2.47, 14.68], [1.85, 7.41, 14.68], [1.19, 0.5, 15.19], [3.96, 5.44, 15.19], [0.0, 8.75, 16.03], [0.0, 3.81, 16.03], [2.57, 6.33, 16.03], [2.57, 1.39, 16.03], [3.96, 0.5, 16.87], [1.19, 5.44, 16.87], [1.85, 2.47, 17.39], [3.29, 7.41, 17.39], [1.19, 9.37, 17.9], [3.96, 4.44, 17.9], [0.0, 1.13, 18.74], [0.0, 6.06, 18.74], [2.57, 3.55, 18.74], [2.57, 8.49, 18.74], [3.96, 9.37, 19.58], [1.19, 4.44, 19.58], [3.27, 2.57, 20.19], [1.85, 7.31, 20.01], [1.15, 0.53, 20.63], [4.14, 5.54, 20.8], [5.07, 8.76, 21.48], [0.02, 3.76, 21.47], [2.6, 6.35, 21.39], [2.5, 1.45, 21.46], [3.88, 0.56, 22.31], [1.6, 5.18, 22.44], [1.74, 2.37, 22.9], [3.22, 7.67, 22.55], [0.85, 9.34, 23.47], [4.25, 3.88, 23.53], [4.87, 1.16, 24.22], [0.41, 6.05, 24.88], [2.45, 3.93, 23.61], [2.46, 8.58, 23.94], [3.4, 9.68, 25.07], [1.79, 4.41, 25.27], [2.01, 7.37, 25.26], [0.41, 6.15, 43.05], [2.04, 9.47, 43.45], [1.03, 8.13, 42.06], [3.52, 0.58, 42.1], [4.47, 8.93, 40.86], [2.77, 7.28, 40.71], [0.12, 9.82, 38.86], [1.85, 6.51, 38.71], [3.44, 5.64, 37.53], [0.97, 8.11, 37.47], [2.56, 8.98, 36.28], [4.29, 7.35, 36.14], [1.62, 9.75, 34.28], [5.05, 6.46, 34.11], [0.82, 8.02, 32.9], [3.39, 5.59, 32.91], [2.49, 7.16, 31.71], [4.21, 8.8, 31.52], [1.7, 6.3, 29.7], [5.09, 9.58, 29.51], [3.49, 0.59, 28.33], [0.93, 8.03, 28.29], [4.49, 7.05, 27.2], [2.8, 8.7, 26.8], [0.41, 1.21, 43.05], [2.04, 4.53, 43.45], [1.03, 3.19, 42.06], [3.52, 5.52, 42.1], [4.47, 4.0, 40.86], [2.77, 2.34, 40.71], [0.12, 4.88, 38.86], [1.85, 1.57, 38.71], [3.44, 0.7, 37.53], [0.97, 3.17, 37.47], [2.56, 4.04, 36.28], [4.29, 2.41, 36.14], [1.62, 4.81, 34.28], [5.05, 1.52, 34.11], [0.82, 3.08, 32.9], [3.39, 0.65, 32.91], [2.48, 2.2, 31.69], [4.19, 3.85, 31.55], [1.68, 1.33, 29.66], [5.12, 4.65, 29.58], [3.52, 5.51, 28.41], [0.8, 3.04, 28.29], [4.38, 2.17, 27.09], [2.61, 3.82, 26.99]], "relaxed_positions_A": [[3.12, 6.97, 7.06], [1.65, 9.65, 7.07], [3.68, 4.16, 6.95], [0.26, 1.04, 7.84], [4.79, 5.83, 7.4], [2.75, 3.91, 8.48], [2.67, 8.46, 7.97], [4.21, 9.35, 8.59], [0.97, 4.08, 8.65], [3.4, 2.42, 9.35], [1.95, 7.8, 9.58], [1.08, 0.72, 9.83], [3.69, 5.31, 9.56], [0.04, 8.76, 10.57], [0.04, 3.75, 10.63], [2.57, 6.41, 10.64], [2.6, 1.41, 10.66], [3.91, 0.48, 11.51], [1.08, 5.54, 11.32], [1.84, 2.52, 11.96], [3.32, 7.3, 12.08], [1.19, 9.37, 12.49], [3.96, 4.44, 12.49], [0.0, 1.13, 13.33], [0.0, 6.06, 13.33], [2.57, 3.55, 13.33], [2.57, 8.49, 13.33], [3.96, 9.37, 14.17], [1.19, 4.44, 14.17], [3.29, 2.47, 14.68], [1.85, 7.41, 14.68], [1.19, 0.5, 15.19], [3.96, 5.44, 15.19], [0.0, 8.75, 16.03], [0.0, 3.81, 16.03], [2.57, 6.33, 16.03], [2.57, 1.39, 16.03], [3.96, 0.5, 16.87], [1.19, 5.44, 16.87], [1.85, 2.47, 17.39], [3.29, 7.41, 17.39], [1.19, 9.37, 17.9], [3.96, 4.44, 17.9], [0.0, 1.13, 18.74], [0.0, 6.06, 18.74], [2.57, 3.55, 18.74], [2.57, 8.49, 18.74], [3.96, 9.37, 19.58], [1.19, 4.44, 19.58], [3.28, 2.55, 20.15], [1.84, 7.3, 19.98], [1.15, 0.54, 20.62], [4.15, 5.57, 20.79], [5.05, 8.78, 21.5], [0.01, 3.78, 21.49], [2.6, 6.36, 21.38], [2.5, 1.45, 21.44], [3.86, 0.57, 22.29], [1.6, 5.19, 22.42], [1.75, 2.42, 22.86], [3.17, 7.72, 22.52], [0.82, 9.37, 23.5], [4.25, 3.92, 23.53], [4.84, 1.19, 24.25], [0.42, 6.09, 24.91], [2.45, 3.96, 23.6], [2.45, 8.61, 23.93], [3.37, 9.72, 25.06], [1.79, 4.43, 25.26], [2.04, 7.38, 25.25], [0.41, 6.14, 43.08], [2.04, 9.46, 43.48], [1.03, 8.12, 42.1], [3.52, 0.57, 42.13], [4.47, 8.93, 40.9], [2.78, 7.27, 40.74], [0.12, 9.81, 38.89], [1.85, 6.5, 38.74], [3.44, 5.64, 37.56], [0.97, 8.11, 37.5], [2.56, 8.97, 36.32], [4.29, 7.34, 36.17], [1.62, 9.74, 34.32], [5.05, 6.46, 34.14], [0.83, 8.01, 32.93], [3.4, 5.59, 32.95], [2.48, 7.14, 31.74], [4.2, 8.79, 31.55], [1.71, 6.26, 29.73], [5.11, 9.55, 29.53], [3.51, 0.55, 28.34], [0.96, 7.99, 28.3], [4.51, 7.02, 27.23], [2.82, 8.68, 26.81], [0.41, 1.2, 43.08], [2.04, 4.53, 43.48], [1.03, 3.18, 42.1], [3.52, 5.51, 42.13], [4.47, 3.99, 40.9], [2.78, 2.33, 40.74], [0.12, 4.87, 38.89], [1.85, 1.56, 38.74], [3.44, 0.7, 37.56], [0.97, 3.17, 37.5], [2.56, 4.03, 36.32], [4.29, 2.4, 36.17], [1.62, 4.8, 34.32], [5.05, 1.52, 34.14], [0.83, 3.07, 32.93], [3.4, 0.65, 32.95], [2.47, 2.19, 31.72], [4.19, 3.83, 31.58], [1.7, 1.3, 29.68], [5.13, 4.59, 29.59], [3.54, 5.47, 28.42], [0.83, 3.01, 28.29], [4.41, 2.12, 27.08], [2.63, 3.8, 26.97]], "largest_force_eV_per_A": 0.064}, "notes_on_the_results": {"warnings": ["BiGaO₃'s bare levels, and so the dipole, are those of its partly filled plane, and may be far from a real surface's. So may the line-up, where the crystals hardly bond.", "Alone, the slab of BiGaO₃ has rearranged, moving an atom of Bi by 1.3 Å. Its bare levels are that slab's, and the work is measured against it."]}, "run_times": ["structure search with the learned potential PET-MAD and D3 (118 atoms): 311 s on 16 vCPUs (AMD EPYC).", "r²SCAN+rVV10 potentials and edges of a bulk crystal in our DFT code, 2 runs (20 to 24 atoms): 7 s each on 16 vCPUs (AMD EPYC).", "HSE06 band edges of a bulk crystal in our DFT code, 2 runs (20 to 24 atoms): 18 to 26 s each on 60 vCPUs (AMD EPYC).", "r²SCAN+rVV10 relaxation of a slab in our DFT code, 3 runs (48 to 118 atoms): 37 to 502 s each on 16 vCPUs (AMD EPYC, Intel Xeon).", "r²SCAN+rVV10 single point of a slab in our DFT code, 3 runs (48 to 118 atoms): 19 to 79 s each on 16 vCPUs (AMD EPYC, Intel Xeon)."]}